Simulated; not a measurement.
{"series": "Thermal ALD from Ni(iPr-dad)2 and SiH2I2", "what_changes": "the film or its face", "about": "These values are gathered from the members' own records, and the series may have further members that aren't given here. A pair of members is compared in the methods that have both. The methods disagree on it if two put it in opposite orders, each by more than any stated margin, and it's otherwise too close to tell if one is within that margin. Signs are counted likewise. A percentage is null where the mean size is within the margin. Agreement between methods doesn't show that they're right.", "quantities": [{"quantity": "the lowest temperature at which the film grows, limited or not, in K", "methods_and_checks": ["Our own mean-field simulations of thermal ALD on one face of the film, every 25 °C from 50 to 650 °C, with rate constants from plane-wave DFT: rev-vdW-DF2's structures and vibrations, and each functional's single points. Doses are 10 Pa of the precursor for 2 s and 100 Pa of each co-reactant for 10 s. optB88-vdW is close kin to rev-vdW-DF2, and RPBE has no dispersion, which can give a molecule a false barrier to landing. The model has only the film's own surface and buries free carbon only where a quantity says so, so it can miss the decomposition that ends a real window. It assumes that by-products never return, so that an uphill cycle can run, that a dose of Si or B limits itself, and that just one layer of a compound film can react in a cycle, and mixes freely. It also assumes that H and a co-reactant's own species don't crowd the precursor's, though in DFT's layers they do. Many windows rest on that, so a note gives rev-vdW-DF2's value with shared crowding where it differs. Each cycle has its own list of steps, whose choice can change a carbon-bearing precursor's growth hundreds of times, and decide whether there is any. A full layer can jam, since a step's products need their whole size in it, which can give a false lack of growth. Growth can be very sensitive to those sizes: making one residue 7% smaller cut one cycle's a hundredfold, and giving fragments that differ only in H their own sizes, in place of one, moved some onsets by over 200 K, in several functionals alike. Growth counts as the film's where it's near its composition, the precursor doesn't go on depositing with its residues, and no one foreign solid stays favoured, with over one atom a nm² of its foreign elements on the face, through all the doses (in unlimited growth, the precursor's) of the last cycle, or of most of the last ones where they swing. One usually is after some dose, so a real film may be impure. Growth doesn't count as self-limited where a longer dose of the precursor, or of a co-reactant with Al or Zn, was found to raise the deposit steeply, to several layers. All four functionals put every checked deposition from a halide, a carbonyl or RuO4 too far uphill, by about half of its enthalpy's mean size, so a lack of growth, or etching, may be false even where they agree. This model missed our pass mark against published processes (70% of each outcome right, and temperatures within 50 K, better than guessing their median and 75% in order). So did an earlier version, whose cases guided its changes. It ran at its own doses, on flat faces, and is fitted to no case, but wasn't built blind to any. Growth counted, self-limited or not, at any temperature that the paper tried, unless one foreign solid stayed favoured. The figures are rev-vdW-DF2's. Its new cases are too few for a pass. Of 6 processes that grew the metal, it grew it in 3, but all of those are just old cases with one more dose. In 6 that grew an oxide or a nitride, it grew no metal, but nothing else either. For 7 precursors, its temperatures of decomposition were a mean 219 K from the published ones (42% of the absolute temperature; +162 K with its sign), or 120 K (23%; +40 K) if their carbon can become graphite, against 85 K for guessing their median. Many of the published ones are only upper bounds, and one is disputed. On the old cases, which are no test of the changes, it grew the metal in 19 of the 24 that did (RPBE in 4, and rev-vdW-DF2 in 2 if every adsorbate crowds every other), and wrongly in 3 of the 11 that didn't. It was off by 78 K (16%; +58 K) in 18 lowest reported temperatures of growth, against 47 K for guessing, and by 267 K (50%; +255 K) in 8 of decomposition, or 126 K (24%; +37 K) with graphite, against 86 K. Temperatures outside 50 to 650 °C count as those ends, and without graphite 9 of the 15 precursors didn't decompose below 650 °C. Most of the processes that grew the metal burn the ligands of Ru, Rh or Ir, and none confirms the model's growth from a chloride, or of a silicide or an aluminide. The model also missed our pass mark on published processes for Co, Cu, Ni, Pt, W and four nitrides, with no silicide or aluminide among them. They were listed beforehand, but the model was then changed after runs on closely related cycles, and a few weren't calculated. In rev-vdW-DF2 it grew the metal in 13 of 15 that did (7 if every adsorbate crowds every other, and 4 in RPBE), though two of those were only a Cu precursor's own decomposition. The count stayed at 13 until more of nitrogen's steps were added, which made it 14, but that came after these results had been seen, so the gain is no test. It grew the metal in just 2 of 12 more that had been set aside as poorer tests. It grew a conducting nitride in 2 of 10 that did, and only from 450 °C. Of 28 that gave an oxide, another nitride or nothing, it wrongly grew the conductor in 11 (4 with that crowding), and nothing in 14. With O₂ or O₃ as the only co-reactant, all 12 processes of Co, Cu, Ni and W really gave oxides, but it gave the metal in 7. It was off by a mean 122 K (23% of the absolute temperature; +89 K with its sign) in 11 lowest reported temperatures of growth, most of all on the nitrides, against 79 K for guessing their median. In 11 temperatures of decomposition, many only bounds and none on Cu or Ni, it was off by 264 K (51%; +264 K), or 135 K (26%; +84 K) with graphite, against 66 K. Those figures count as 650 °C the 2 that didn't grow below that, and the 7 that didn't decompose (1 with graphite)."], "members": [{"member": "NiSi(010)", "note": "None up to 923 K in rev-vdW-DF2, r²SCAN+rVV10 and optB88-vdW. At 425 to 450 °C in RPBE the deposit's ratio of Si to Ni is over an eighth off 1, so some or all of it is another silicide or the metal, though it counts as NiSi. Any metal from the precursor by itself grows at this compound face's rates, though it would soon cover the face, so such growth may be false. The precursor's carbon has no sink in the model's main runs, so any that stays shuts the face, and limits the growth by assumption. A lack of deposition by the precursor alone, or a window's upper end, is therefore no sign that it's stable. In the other limit, if its carbon can also become graphite with no barrier, which may be too easy, the precursor alone first goes on depositing at 625 °C in rev-vdW-DF2. Only bare C atoms and chains become graphite, so any other fragments can jam the face, and delay that by over 100 K. Growth counts as self-limited at 225 to 400 °C in RPBE, though it's unlimited at a lower temperature. Only thresholds tell the two apart, so it may still rise in step with the dose. Near or below the simulated amounts of N*, DFT's layers rebuild the face or react, so their saturation is unsure, and a real face may go on reacting."}, {"member": "NiSi(111)", "note": "None up to 923 K in rev-vdW-DF2, r²SCAN+rVV10, optB88-vdW and RPBE. Any metal from the precursor by itself grows at this compound face's rates, though it would soon cover the face, so such growth may be false. The precursor's carbon has no sink in the model's main runs, so any that stays shuts the face, and limits the growth by assumption. A lack of deposition by the precursor alone, or a window's upper end, is therefore no sign that it's stable. In the other limit, if its carbon can also become graphite with no barrier, which may be too easy, the precursor alone first goes on depositing at 375 °C in rev-vdW-DF2. Only bare C atoms and chains become graphite, so any other fragments can jam the face, and delay that by over 100 K. "}, {"member": "NiSi₂(111)", "note": "None up to 923 K in r²SCAN+rVV10, optB88-vdW and RPBE. With shared crowding, none. The cycles already deposit from 648 K in rev-vdW-DF2 (solid C), 698 K in r²SCAN+rVV10 (solid C) and 648 K in optB88-vdW (solid C), and only the favouring of that solid keeps this from counting. How much of it would form wasn't calculated. Any metal from the precursor by itself grows at this compound face's rates, though it would soon cover the face, so such growth may be false. The precursor's carbon has no sink in the model's main runs, so any that stays shuts the face, and limits the growth by assumption. A lack of deposition by the precursor alone, or a window's upper end, is therefore no sign that it's stable. In the other limit, if its carbon can also become graphite with no barrier, which may be too easy, the precursor alone first goes on depositing at 400 °C in rev-vdW-DF2. Only bare C atoms and chains become graphite, so any other fragments can jam the face, and delay that by over 100 K. ", "rev-vdW-DF2": 898.0}, {"member": "δ-Ni₂Si(100)", "note": "None up to 923 K in rev-vdW-DF2, r²SCAN+rVV10, optB88-vdW and RPBE. Any metal from the precursor by itself grows at this compound face's rates, though it would soon cover the face, so such growth may be false. At 250 to 275 °C in optB88-vdW the deposit rises in step with the precursor's dose, though the precursor alone deposits almost nothing. That run has only the shared steps, and may crowd the precursor's own O, N or Si differently, so either result may be false. The precursor's carbon has no sink in the model's main runs, so any that stays shuts the face, and limits the growth by assumption. A lack of deposition by the precursor alone, or a window's upper end, is therefore no sign that it's stable. In the other limit, if its carbon can also become graphite with no barrier, which may be too easy, the precursor alone first goes on depositing at 225 °C in rev-vdW-DF2. Only bare C atoms and chains become graphite, so any other fragments can jam the face, and delay that by over 100 K. Growth counts as self-limited at 325 to 650 °C in r²SCAN+rVV10; 225 °C in optB88-vdW, though it's unlimited at a lower temperature. Only thresholds tell the two apart, so it may still rise in step with the dose. Near or below the simulated amounts of Si*, DFT's layers rebuild the face or react, so their saturation is unsure, and a real face may go on reacting."}]}, {"quantity": "the lowest temperature at which the precursor by itself goes on depositing its metal, or a carbide, nitride, oxide or phosphide of it, in K", "methods_and_checks": ["Our own mean-field simulations of thermal ALD on one face of the film, every 25 °C from 50 to 650 °C, with rate constants from plane-wave DFT: rev-vdW-DF2's structures and vibrations, and each functional's single points. Doses are 10 Pa of the precursor for 2 s and 100 Pa of each co-reactant for 10 s. optB88-vdW is close kin to rev-vdW-DF2, and RPBE has no dispersion, which can give a molecule a false barrier to landing. The model has only the film's own surface and buries free carbon only where a quantity says so, so it can miss the decomposition that ends a real window. It assumes that by-products never return, so that an uphill cycle can run, that a dose of Si or B limits itself, and that just one layer of a compound film can react in a cycle, and mixes freely. It also assumes that H and a co-reactant's own species don't crowd the precursor's, though in DFT's layers they do. Many windows rest on that, so a note gives rev-vdW-DF2's value with shared crowding where it differs. Each cycle has its own list of steps, whose choice can change a carbon-bearing precursor's growth hundreds of times, and decide whether there is any. A full layer can jam, since a step's products need their whole size in it, which can give a false lack of growth. Growth can be very sensitive to those sizes: making one residue 7% smaller cut one cycle's a hundredfold, and giving fragments that differ only in H their own sizes, in place of one, moved some onsets by over 200 K, in several functionals alike. Growth counts as the film's where it's near its composition, the precursor doesn't go on depositing with its residues, and no one foreign solid stays favoured, with over one atom a nm² of its foreign elements on the face, through all the doses (in unlimited growth, the precursor's) of the last cycle, or of most of the last ones where they swing. One usually is after some dose, so a real film may be impure. Growth doesn't count as self-limited where a longer dose of the precursor, or of a co-reactant with Al or Zn, was found to raise the deposit steeply, to several layers. All four functionals put every checked deposition from a halide, a carbonyl or RuO4 too far uphill, by about half of its enthalpy's mean size, so a lack of growth, or etching, may be false even where they agree. This model missed our pass mark against published processes (70% of each outcome right, and temperatures within 50 K, better than guessing their median and 75% in order). So did an earlier version, whose cases guided its changes. It ran at its own doses, on flat faces, and is fitted to no case, but wasn't built blind to any. Growth counted, self-limited or not, at any temperature that the paper tried, unless one foreign solid stayed favoured. The figures are rev-vdW-DF2's. Its new cases are too few for a pass. Of 6 processes that grew the metal, it grew it in 3, but all of those are just old cases with one more dose. In 6 that grew an oxide or a nitride, it grew no metal, but nothing else either. For 7 precursors, its temperatures of decomposition were a mean 219 K from the published ones (42% of the absolute temperature; +162 K with its sign), or 120 K (23%; +40 K) if their carbon can become graphite, against 85 K for guessing their median. Many of the published ones are only upper bounds, and one is disputed. On the old cases, which are no test of the changes, it grew the metal in 19 of the 24 that did (RPBE in 4, and rev-vdW-DF2 in 2 if every adsorbate crowds every other), and wrongly in 3 of the 11 that didn't. It was off by 78 K (16%; +58 K) in 18 lowest reported temperatures of growth, against 47 K for guessing, and by 267 K (50%; +255 K) in 8 of decomposition, or 126 K (24%; +37 K) with graphite, against 86 K. Temperatures outside 50 to 650 °C count as those ends, and without graphite 9 of the 15 precursors didn't decompose below 650 °C. Most of the processes that grew the metal burn the ligands of Ru, Rh or Ir, and none confirms the model's growth from a chloride, or of a silicide or an aluminide. The model also missed our pass mark on published processes for Co, Cu, Ni, Pt, W and four nitrides, with no silicide or aluminide among them. They were listed beforehand, but the model was then changed after runs on closely related cycles, and a few weren't calculated. In rev-vdW-DF2 it grew the metal in 13 of 15 that did (7 if every adsorbate crowds every other, and 4 in RPBE), though two of those were only a Cu precursor's own decomposition. The count stayed at 13 until more of nitrogen's steps were added, which made it 14, but that came after these results had been seen, so the gain is no test. It grew the metal in just 2 of 12 more that had been set aside as poorer tests. It grew a conducting nitride in 2 of 10 that did, and only from 450 °C. Of 28 that gave an oxide, another nitride or nothing, it wrongly grew the conductor in 11 (4 with that crowding), and nothing in 14. With O₂ or O₃ as the only co-reactant, all 12 processes of Co, Cu, Ni and W really gave oxides, but it gave the metal in 7. It was off by a mean 122 K (23% of the absolute temperature; +89 K with its sign) in 11 lowest reported temperatures of growth, most of all on the nitrides, against 79 K for guessing their median. In 11 temperatures of decomposition, many only bounds and none on Cu or Ni, it was off by 264 K (51%; +264 K), or 135 K (26%; +84 K) with graphite, against 66 K. Those figures count as 650 °C the 2 that didn't grow below that, and the 7 that didn't decompose (1 with graphite)."], "members": [{"member": "NiSi(010)", "note": "With shared crowding, none. Any metal from the precursor by itself grows at this compound face's rates, though it would soon cover the face, so such growth may be false. The precursor's carbon has no sink in the model's main runs, so any that stays shuts the face, and limits the growth by assumption. A lack of deposition by the precursor alone, or a window's upper end, is therefore no sign that it's stable. In the other limit, if its carbon can also become graphite with no barrier, which may be too easy, the precursor alone first goes on depositing at 625 °C in rev-vdW-DF2. Only bare C atoms and chains become graphite, so any other fragments can jam the face, and delay that by over 100 K. Near or below the simulated amounts of N*, DFT's layers rebuild the face or react, so their saturation is unsure, and a real face may go on reacting.", "rev-vdW-DF2": 748.0, "r²SCAN+rVV10": 823.0, "optB88-vdW": 873.0}, {"member": "NiSi(111)", "note": "No temperature can be given in r²SCAN+rVV10 and RPBE. With shared crowding, 673 K. Any metal from the precursor by itself grows at this compound face's rates, though it would soon cover the face, so such growth may be false. The precursor's carbon has no sink in the model's main runs, so any that stays shuts the face, and limits the growth by assumption. A lack of deposition by the precursor alone, or a window's upper end, is therefore no sign that it's stable. In the other limit, if its carbon can also become graphite with no barrier, which may be too easy, the precursor alone first goes on depositing at 375 °C in rev-vdW-DF2. Only bare C atoms and chains become graphite, so any other fragments can jam the face, and delay that by over 100 K.", "rev-vdW-DF2": 873.0, "optB88-vdW": 873.0}, {"member": "NiSi₂(111)", "note": "No temperature can be given in RPBE. With shared crowding, 723 K. Any metal from the precursor by itself grows at this compound face's rates, though it would soon cover the face, so such growth may be false. The precursor's carbon has no sink in the model's main runs, so any that stays shuts the face, and limits the growth by assumption. A lack of deposition by the precursor alone, or a window's upper end, is therefore no sign that it's stable. In the other limit, if its carbon can also become graphite with no barrier, which may be too easy, the precursor alone first goes on depositing at 400 °C in rev-vdW-DF2. Only bare C atoms and chains become graphite, so any other fragments can jam the face, and delay that by over 100 K.", "rev-vdW-DF2": 673.0, "r²SCAN+rVV10": 698.0, "optB88-vdW": 673.0}, {"member": "δ-Ni₂Si(100)", "note": "No temperature can be given in RPBE. With shared crowding, 523 K. Any metal from the precursor by itself grows at this compound face's rates, though it would soon cover the face, so such growth may be false. At 250 to 275 °C in optB88-vdW the deposit rises in step with the precursor's dose, though the precursor alone deposits almost nothing. That run has only the shared steps, and may crowd the precursor's own O, N or Si differently, so either result may be false. The precursor's carbon has no sink in the model's main runs, so any that stays shuts the face, and limits the growth by assumption. A lack of deposition by the precursor alone, or a window's upper end, is therefore no sign that it's stable. In the other limit, if its carbon can also become graphite with no barrier, which may be too easy, the precursor alone first goes on depositing at 225 °C in rev-vdW-DF2. Only bare C atoms and chains become graphite, so any other fragments can jam the face, and delay that by over 100 K.", "r²SCAN+rVV10": 548.0}]}, {"quantity": "the lowest temperature at which one dose of the precursor by itself leaves a C atom a nm² in broken ligands, in K", "methods_and_checks": ["Our own mean-field simulations of thermal ALD on one face of the film, every 25 °C from 50 to 650 °C, with rate constants from plane-wave DFT: rev-vdW-DF2's structures and vibrations, and each functional's single points. Doses are 10 Pa of the precursor for 2 s and 100 Pa of each co-reactant for 10 s. optB88-vdW is close kin to rev-vdW-DF2, and RPBE has no dispersion, which can give a molecule a false barrier to landing. The model has only the film's own surface and buries free carbon only where a quantity says so, so it can miss the decomposition that ends a real window. It assumes that by-products never return, so that an uphill cycle can run, that a dose of Si or B limits itself, and that just one layer of a compound film can react in a cycle, and mixes freely. It also assumes that H and a co-reactant's own species don't crowd the precursor's, though in DFT's layers they do. Many windows rest on that, so a note gives rev-vdW-DF2's value with shared crowding where it differs. Each cycle has its own list of steps, whose choice can change a carbon-bearing precursor's growth hundreds of times, and decide whether there is any. A full layer can jam, since a step's products need their whole size in it, which can give a false lack of growth. Growth can be very sensitive to those sizes: making one residue 7% smaller cut one cycle's a hundredfold, and giving fragments that differ only in H their own sizes, in place of one, moved some onsets by over 200 K, in several functionals alike. Growth counts as the film's where it's near its composition, the precursor doesn't go on depositing with its residues, and no one foreign solid stays favoured, with over one atom a nm² of its foreign elements on the face, through all the doses (in unlimited growth, the precursor's) of the last cycle, or of most of the last ones where they swing. One usually is after some dose, so a real film may be impure. Growth doesn't count as self-limited where a longer dose of the precursor, or of a co-reactant with Al or Zn, was found to raise the deposit steeply, to several layers. All four functionals put every checked deposition from a halide, a carbonyl or RuO4 too far uphill, by about half of its enthalpy's mean size, so a lack of growth, or etching, may be false even where they agree. This model missed our pass mark against published processes (70% of each outcome right, and temperatures within 50 K, better than guessing their median and 75% in order). So did an earlier version, whose cases guided its changes. It ran at its own doses, on flat faces, and is fitted to no case, but wasn't built blind to any. Growth counted, self-limited or not, at any temperature that the paper tried, unless one foreign solid stayed favoured. The figures are rev-vdW-DF2's. Its new cases are too few for a pass. Of 6 processes that grew the metal, it grew it in 3, but all of those are just old cases with one more dose. In 6 that grew an oxide or a nitride, it grew no metal, but nothing else either. For 7 precursors, its temperatures of decomposition were a mean 219 K from the published ones (42% of the absolute temperature; +162 K with its sign), or 120 K (23%; +40 K) if their carbon can become graphite, against 85 K for guessing their median. Many of the published ones are only upper bounds, and one is disputed. On the old cases, which are no test of the changes, it grew the metal in 19 of the 24 that did (RPBE in 4, and rev-vdW-DF2 in 2 if every adsorbate crowds every other), and wrongly in 3 of the 11 that didn't. It was off by 78 K (16%; +58 K) in 18 lowest reported temperatures of growth, against 47 K for guessing, and by 267 K (50%; +255 K) in 8 of decomposition, or 126 K (24%; +37 K) with graphite, against 86 K. Temperatures outside 50 to 650 °C count as those ends, and without graphite 9 of the 15 precursors didn't decompose below 650 °C. Most of the processes that grew the metal burn the ligands of Ru, Rh or Ir, and none confirms the model's growth from a chloride, or of a silicide or an aluminide. The model also missed our pass mark on published processes for Co, Cu, Ni, Pt, W and four nitrides, with no silicide or aluminide among them. They were listed beforehand, but the model was then changed after runs on closely related cycles, and a few weren't calculated. In rev-vdW-DF2 it grew the metal in 13 of 15 that did (7 if every adsorbate crowds every other, and 4 in RPBE), though two of those were only a Cu precursor's own decomposition. The count stayed at 13 until more of nitrogen's steps were added, which made it 14, but that came after these results had been seen, so the gain is no test. It grew the metal in just 2 of 12 more that had been set aside as poorer tests. It grew a conducting nitride in 2 of 10 that did, and only from 450 °C. Of 28 that gave an oxide, another nitride or nothing, it wrongly grew the conductor in 11 (4 with that crowding), and nothing in 14. With O₂ or O₃ as the only co-reactant, all 12 processes of Co, Cu, Ni and W really gave oxides, but it gave the metal in 7. It was off by a mean 122 K (23% of the absolute temperature; +89 K with its sign) in 11 lowest reported temperatures of growth, most of all on the nitrides, against 79 K for guessing their median. In 11 temperatures of decomposition, many only bounds and none on Cu or Ni, it was off by 264 K (51%; +264 K), or 135 K (26%; +84 K) with graphite, against 66 K. Those figures count as 650 °C the 2 that didn't grow below that, and the 7 that didn't decompose (1 with graphite)."], "members": [{"member": "NiSi(010)", "note": "Perhaps lower in rev-vdW-DF2, r²SCAN+rVV10, optB88-vdW and RPBE. Any metal from the precursor by itself grows at this compound face's rates, though it would soon cover the face, so such growth may be false. The precursor's carbon has no sink in the model's main runs, so any that stays shuts the face, and limits the growth by assumption. A lack of deposition by the precursor alone, or a window's upper end, is therefore no sign that it's stable. In the other limit, if its carbon can also become graphite with no barrier, which may be too easy, the precursor alone first goes on depositing at 625 °C in rev-vdW-DF2. Only bare C atoms and chains become graphite, so any other fragments can jam the face, and delay that by over 100 K. Near or below the simulated amounts of N*, DFT's layers rebuild the face or react, so their saturation is unsure, and a real face may go on reacting."}, {"member": "NiSi(111)", "note": "None up to 923 K in RPBE. Perhaps lower in rev-vdW-DF2, r²SCAN+rVV10 and optB88-vdW. Any metal from the precursor by itself grows at this compound face's rates, though it would soon cover the face, so such growth may be false. The precursor's carbon has no sink in the model's main runs, so any that stays shuts the face, and limits the growth by assumption. A lack of deposition by the precursor alone, or a window's upper end, is therefore no sign that it's stable. In the other limit, if its carbon can also become graphite with no barrier, which may be too easy, the precursor alone first goes on depositing at 375 °C in rev-vdW-DF2. Only bare C atoms and chains become graphite, so any other fragments can jam the face, and delay that by over 100 K."}, {"member": "NiSi₂(111)", "note": "None up to 923 K in RPBE. With shared crowding, 448 K. Any metal from the precursor by itself grows at this compound face's rates, though it would soon cover the face, so such growth may be false. The precursor's carbon has no sink in the model's main runs, so any that stays shuts the face, and limits the growth by assumption. A lack of deposition by the precursor alone, or a window's upper end, is therefore no sign that it's stable. In the other limit, if its carbon can also become graphite with no barrier, which may be too easy, the precursor alone first goes on depositing at 400 °C in rev-vdW-DF2. Only bare C atoms and chains become graphite, so any other fragments can jam the face, and delay that by over 100 K.", "rev-vdW-DF2": 373.0, "r²SCAN+rVV10": 373.0, "optB88-vdW": 398.0}, {"member": "δ-Ni₂Si(100)", "note": "None up to 923 K in RPBE. Perhaps lower in rev-vdW-DF2. Any metal from the precursor by itself grows at this compound face's rates, though it would soon cover the face, so such growth may be false. At 250 to 275 °C in optB88-vdW the deposit rises in step with the precursor's dose, though the precursor alone deposits almost nothing. That run has only the shared steps, and may crowd the precursor's own O, N or Si differently, so either result may be false. The precursor's carbon has no sink in the model's main runs, so any that stays shuts the face, and limits the growth by assumption. A lack of deposition by the precursor alone, or a window's upper end, is therefore no sign that it's stable. In the other limit, if its carbon can also become graphite with no barrier, which may be too easy, the precursor alone first goes on depositing at 225 °C in rev-vdW-DF2. Only bare C atoms and chains become graphite, so any other fragments can jam the face, and delay that by over 100 K.", "r²SCAN+rVV10": 348.0, "optB88-vdW": 348.0}]}, {"quantity": "the lowest temperature at which the precursor by itself goes on depositing if its carbon can also become graphite with no barrier, in K", "methods_and_checks": ["Our own mean-field simulations of thermal ALD on one face of the film, every 25 °C from 50 to 650 °C, with rate constants from plane-wave DFT: rev-vdW-DF2's structures and vibrations, and each functional's single points. Doses are 10 Pa of the precursor for 2 s and 100 Pa of each co-reactant for 10 s. optB88-vdW is close kin to rev-vdW-DF2, and RPBE has no dispersion, which can give a molecule a false barrier to landing. The model has only the film's own surface and buries free carbon only where a quantity says so, so it can miss the decomposition that ends a real window. It assumes that by-products never return, so that an uphill cycle can run, that a dose of Si or B limits itself, and that just one layer of a compound film can react in a cycle, and mixes freely. It also assumes that H and a co-reactant's own species don't crowd the precursor's, though in DFT's layers they do. Many windows rest on that, so a note gives rev-vdW-DF2's value with shared crowding where it differs. Each cycle has its own list of steps, whose choice can change a carbon-bearing precursor's growth hundreds of times, and decide whether there is any. A full layer can jam, since a step's products need their whole size in it, which can give a false lack of growth. Growth can be very sensitive to those sizes: making one residue 7% smaller cut one cycle's a hundredfold, and giving fragments that differ only in H their own sizes, in place of one, moved some onsets by over 200 K, in several functionals alike. Growth counts as the film's where it's near its composition, the precursor doesn't go on depositing with its residues, and no one foreign solid stays favoured, with over one atom a nm² of its foreign elements on the face, through all the doses (in unlimited growth, the precursor's) of the last cycle, or of most of the last ones where they swing. One usually is after some dose, so a real film may be impure. Growth doesn't count as self-limited where a longer dose of the precursor, or of a co-reactant with Al or Zn, was found to raise the deposit steeply, to several layers. All four functionals put every checked deposition from a halide, a carbonyl or RuO4 too far uphill, by about half of its enthalpy's mean size, so a lack of growth, or etching, may be false even where they agree. This model missed our pass mark against published processes (70% of each outcome right, and temperatures within 50 K, better than guessing their median and 75% in order). So did an earlier version, whose cases guided its changes. It ran at its own doses, on flat faces, and is fitted to no case, but wasn't built blind to any. Growth counted, self-limited or not, at any temperature that the paper tried, unless one foreign solid stayed favoured. The figures are rev-vdW-DF2's. Its new cases are too few for a pass. Of 6 processes that grew the metal, it grew it in 3, but all of those are just old cases with one more dose. In 6 that grew an oxide or a nitride, it grew no metal, but nothing else either. For 7 precursors, its temperatures of decomposition were a mean 219 K from the published ones (42% of the absolute temperature; +162 K with its sign), or 120 K (23%; +40 K) if their carbon can become graphite, against 85 K for guessing their median. Many of the published ones are only upper bounds, and one is disputed. On the old cases, which are no test of the changes, it grew the metal in 19 of the 24 that did (RPBE in 4, and rev-vdW-DF2 in 2 if every adsorbate crowds every other), and wrongly in 3 of the 11 that didn't. It was off by 78 K (16%; +58 K) in 18 lowest reported temperatures of growth, against 47 K for guessing, and by 267 K (50%; +255 K) in 8 of decomposition, or 126 K (24%; +37 K) with graphite, against 86 K. Temperatures outside 50 to 650 °C count as those ends, and without graphite 9 of the 15 precursors didn't decompose below 650 °C. Most of the processes that grew the metal burn the ligands of Ru, Rh or Ir, and none confirms the model's growth from a chloride, or of a silicide or an aluminide. The model also missed our pass mark on published processes for Co, Cu, Ni, Pt, W and four nitrides, with no silicide or aluminide among them. They were listed beforehand, but the model was then changed after runs on closely related cycles, and a few weren't calculated. In rev-vdW-DF2 it grew the metal in 13 of 15 that did (7 if every adsorbate crowds every other, and 4 in RPBE), though two of those were only a Cu precursor's own decomposition. The count stayed at 13 until more of nitrogen's steps were added, which made it 14, but that came after these results had been seen, so the gain is no test. It grew the metal in just 2 of 12 more that had been set aside as poorer tests. It grew a conducting nitride in 2 of 10 that did, and only from 450 °C. Of 28 that gave an oxide, another nitride or nothing, it wrongly grew the conductor in 11 (4 with that crowding), and nothing in 14. With O₂ or O₃ as the only co-reactant, all 12 processes of Co, Cu, Ni and W really gave oxides, but it gave the metal in 7. It was off by a mean 122 K (23% of the absolute temperature; +89 K with its sign) in 11 lowest reported temperatures of growth, most of all on the nitrides, against 79 K for guessing their median. In 11 temperatures of decomposition, many only bounds and none on Cu or Ni, it was off by 264 K (51%; +264 K), or 135 K (26%; +84 K) with graphite, against 66 K. Those figures count as 650 °C the 2 that didn't grow below that, and the 7 that didn't decompose (1 with graphite)."], "members": [{"member": "NiSi(010)", "note": "No temperature can be given in r²SCAN+rVV10 and optB88-vdW. With shared crowding, none. Any metal from the precursor by itself grows at this compound face's rates, though it would soon cover the face, so such growth may be false. The precursor's carbon has no sink in the model's main runs, so any that stays shuts the face, and limits the growth by assumption. A lack of deposition by the precursor alone, or a window's upper end, is therefore no sign that it's stable. In the other limit, if its carbon can also become graphite with no barrier, which may be too easy, the precursor alone first goes on depositing at 625 °C in rev-vdW-DF2. Only bare C atoms and chains become graphite, so any other fragments can jam the face, and delay that by over 100 K. Near or below the simulated amounts of N*, DFT's layers rebuild the face or react, so their saturation is unsure, and a real face may go on reacting.", "rev-vdW-DF2": 898.0}, {"member": "NiSi(111)", "note": "No temperature can be given in RPBE. With shared crowding, none. Any metal from the precursor by itself grows at this compound face's rates, though it would soon cover the face, so such growth may be false. The precursor's carbon has no sink in the model's main runs, so any that stays shuts the face, and limits the growth by assumption. A lack of deposition by the precursor alone, or a window's upper end, is therefore no sign that it's stable. In the other limit, if its carbon can also become graphite with no barrier, which may be too easy, the precursor alone first goes on depositing at 375 °C in rev-vdW-DF2. Only bare C atoms and chains become graphite, so any other fragments can jam the face, and delay that by over 100 K.", "rev-vdW-DF2": 648.0, "r²SCAN+rVV10": 698.0, "optB88-vdW": 673.0}, {"member": "NiSi₂(111)", "note": "No temperature can be given in RPBE. With shared crowding, none. Any metal from the precursor by itself grows at this compound face's rates, though it would soon cover the face, so such growth may be false. The precursor's carbon has no sink in the model's main runs, so any that stays shuts the face, and limits the growth by assumption. A lack of deposition by the precursor alone, or a window's upper end, is therefore no sign that it's stable. In the other limit, if its carbon can also become graphite with no barrier, which may be too easy, the precursor alone first goes on depositing at 400 °C in rev-vdW-DF2. Only bare C atoms and chains become graphite, so any other fragments can jam the face, and delay that by over 100 K.", "rev-vdW-DF2": 673.0, "r²SCAN+rVV10": 698.0, "optB88-vdW": 648.0}, {"member": "δ-Ni₂Si(100)", "note": "No temperature can be given in RPBE. Any metal from the precursor by itself grows at this compound face's rates, though it would soon cover the face, so such growth may be false. At 250 to 275 °C in optB88-vdW the deposit rises in step with the precursor's dose, though the precursor alone deposits almost nothing. That run has only the shared steps, and may crowd the precursor's own O, N or Si differently, so either result may be false. The precursor's carbon has no sink in the model's main runs, so any that stays shuts the face, and limits the growth by assumption. A lack of deposition by the precursor alone, or a window's upper end, is therefore no sign that it's stable. In the other limit, if its carbon can also become graphite with no barrier, which may be too easy, the precursor alone first goes on depositing at 225 °C in rev-vdW-DF2. Only bare C atoms and chains become graphite, so any other fragments can jam the face, and delay that by over 100 K.", "r²SCAN+rVV10": 523.0}]}, {"quantity": "the width of the film's window of self-limited growth up to 400 °C, in K (25 for each temperature in it)", "methods_and_checks": ["Our own mean-field simulations of thermal ALD on one face of the film, every 25 °C from 50 to 650 °C, with rate constants from plane-wave DFT: rev-vdW-DF2's structures and vibrations, and each functional's single points. Doses are 10 Pa of the precursor for 2 s and 100 Pa of each co-reactant for 10 s. optB88-vdW is close kin to rev-vdW-DF2, and RPBE has no dispersion, which can give a molecule a false barrier to landing. The model has only the film's own surface and buries free carbon only where a quantity says so, so it can miss the decomposition that ends a real window. It assumes that by-products never return, so that an uphill cycle can run, that a dose of Si or B limits itself, and that just one layer of a compound film can react in a cycle, and mixes freely. It also assumes that H and a co-reactant's own species don't crowd the precursor's, though in DFT's layers they do. Many windows rest on that, so a note gives rev-vdW-DF2's value with shared crowding where it differs. Each cycle has its own list of steps, whose choice can change a carbon-bearing precursor's growth hundreds of times, and decide whether there is any. A full layer can jam, since a step's products need their whole size in it, which can give a false lack of growth. Growth can be very sensitive to those sizes: making one residue 7% smaller cut one cycle's a hundredfold, and giving fragments that differ only in H their own sizes, in place of one, moved some onsets by over 200 K, in several functionals alike. Growth counts as the film's where it's near its composition, the precursor doesn't go on depositing with its residues, and no one foreign solid stays favoured, with over one atom a nm² of its foreign elements on the face, through all the doses (in unlimited growth, the precursor's) of the last cycle, or of most of the last ones where they swing. One usually is after some dose, so a real film may be impure. Growth doesn't count as self-limited where a longer dose of the precursor, or of a co-reactant with Al or Zn, was found to raise the deposit steeply, to several layers. All four functionals put every checked deposition from a halide, a carbonyl or RuO4 too far uphill, by about half of its enthalpy's mean size, so a lack of growth, or etching, may be false even where they agree. This model missed our pass mark against published processes (70% of each outcome right, and temperatures within 50 K, better than guessing their median and 75% in order). So did an earlier version, whose cases guided its changes. It ran at its own doses, on flat faces, and is fitted to no case, but wasn't built blind to any. Growth counted, self-limited or not, at any temperature that the paper tried, unless one foreign solid stayed favoured. The figures are rev-vdW-DF2's. Its new cases are too few for a pass. Of 6 processes that grew the metal, it grew it in 3, but all of those are just old cases with one more dose. In 6 that grew an oxide or a nitride, it grew no metal, but nothing else either. For 7 precursors, its temperatures of decomposition were a mean 219 K from the published ones (42% of the absolute temperature; +162 K with its sign), or 120 K (23%; +40 K) if their carbon can become graphite, against 85 K for guessing their median. Many of the published ones are only upper bounds, and one is disputed. On the old cases, which are no test of the changes, it grew the metal in 19 of the 24 that did (RPBE in 4, and rev-vdW-DF2 in 2 if every adsorbate crowds every other), and wrongly in 3 of the 11 that didn't. It was off by 78 K (16%; +58 K) in 18 lowest reported temperatures of growth, against 47 K for guessing, and by 267 K (50%; +255 K) in 8 of decomposition, or 126 K (24%; +37 K) with graphite, against 86 K. Temperatures outside 50 to 650 °C count as those ends, and without graphite 9 of the 15 precursors didn't decompose below 650 °C. Most of the processes that grew the metal burn the ligands of Ru, Rh or Ir, and none confirms the model's growth from a chloride, or of a silicide or an aluminide. The model also missed our pass mark on published processes for Co, Cu, Ni, Pt, W and four nitrides, with no silicide or aluminide among them. They were listed beforehand, but the model was then changed after runs on closely related cycles, and a few weren't calculated. In rev-vdW-DF2 it grew the metal in 13 of 15 that did (7 if every adsorbate crowds every other, and 4 in RPBE), though two of those were only a Cu precursor's own decomposition. The count stayed at 13 until more of nitrogen's steps were added, which made it 14, but that came after these results had been seen, so the gain is no test. It grew the metal in just 2 of 12 more that had been set aside as poorer tests. It grew a conducting nitride in 2 of 10 that did, and only from 450 °C. Of 28 that gave an oxide, another nitride or nothing, it wrongly grew the conductor in 11 (4 with that crowding), and nothing in 14. With O₂ or O₃ as the only co-reactant, all 12 processes of Co, Cu, Ni and W really gave oxides, but it gave the metal in 7. It was off by a mean 122 K (23% of the absolute temperature; +89 K with its sign) in 11 lowest reported temperatures of growth, most of all on the nitrides, against 79 K for guessing their median. In 11 temperatures of decomposition, many only bounds and none on Cu or Ni, it was off by 264 K (51%; +264 K), or 135 K (26%; +84 K) with graphite, against 66 K. Those figures count as 650 °C the 2 that didn't grow below that, and the 7 that didn't decompose (1 with graphite)."], "members": [{"member": "NiSi(010)", "note": "At 425 to 450 °C in RPBE the deposit's ratio of Si to Ni is over an eighth off 1, so some or all of it is another silicide or the metal, though it counts as NiSi. Any metal from the precursor by itself grows at this compound face's rates, though it would soon cover the face, so such growth may be false. The precursor's carbon has no sink in the model's main runs, so any that stays shuts the face, and limits the growth by assumption. A lack of deposition by the precursor alone, or a window's upper end, is therefore no sign that it's stable. In the other limit, if its carbon can also become graphite with no barrier, which may be too easy, the precursor alone first goes on depositing at 625 °C in rev-vdW-DF2. Only bare C atoms and chains become graphite, so any other fragments can jam the face, and delay that by over 100 K. Growth counts as self-limited at 225 to 400 °C in RPBE, though it's unlimited at a lower temperature. Only thresholds tell the two apart, so it may still rise in step with the dose. Near or below the simulated amounts of N*, DFT's layers rebuild the face or react, so their saturation is unsure, and a real face may go on reacting.", "rev-vdW-DF2": 0.0, "r²SCAN+rVV10": 0.0, "optB88-vdW": 0.0}, {"member": "NiSi(111)", "note": "Any metal from the precursor by itself grows at this compound face's rates, though it would soon cover the face, so such growth may be false. The precursor's carbon has no sink in the model's main runs, so any that stays shuts the face, and limits the growth by assumption. A lack of deposition by the precursor alone, or a window's upper end, is therefore no sign that it's stable. In the other limit, if its carbon can also become graphite with no barrier, which may be too easy, the precursor alone first goes on depositing at 375 °C in rev-vdW-DF2. Only bare C atoms and chains become graphite, so any other fragments can jam the face, and delay that by over 100 K. ", "rev-vdW-DF2": 0.0, "r²SCAN+rVV10": 0.0, "optB88-vdW": 0.0, "RPBE": 0.0}, {"member": "NiSi₂(111)", "note": "Any metal from the precursor by itself grows at this compound face's rates, though it would soon cover the face, so such growth may be false. The precursor's carbon has no sink in the model's main runs, so any that stays shuts the face, and limits the growth by assumption. A lack of deposition by the precursor alone, or a window's upper end, is therefore no sign that it's stable. In the other limit, if its carbon can also become graphite with no barrier, which may be too easy, the precursor alone first goes on depositing at 400 °C in rev-vdW-DF2. Only bare C atoms and chains become graphite, so any other fragments can jam the face, and delay that by over 100 K. ", "rev-vdW-DF2": 0.0, "r²SCAN+rVV10": 0.0, "optB88-vdW": 0.0, "RPBE": 0.0}, {"member": "δ-Ni₂Si(100)", "note": "Any metal from the precursor by itself grows at this compound face's rates, though it would soon cover the face, so such growth may be false. At 250 to 275 °C in optB88-vdW the deposit rises in step with the precursor's dose, though the precursor alone deposits almost nothing. That run has only the shared steps, and may crowd the precursor's own O, N or Si differently, so either result may be false. The precursor's carbon has no sink in the model's main runs, so any that stays shuts the face, and limits the growth by assumption. A lack of deposition by the precursor alone, or a window's upper end, is therefore no sign that it's stable. In the other limit, if its carbon can also become graphite with no barrier, which may be too easy, the precursor alone first goes on depositing at 225 °C in rev-vdW-DF2. Only bare C atoms and chains become graphite, so any other fragments can jam the face, and delay that by over 100 K. Growth counts as self-limited at 325 to 650 °C in r²SCAN+rVV10; 225 °C in optB88-vdW, though it's unlimited at a lower temperature. Only thresholds tell the two apart, so it may still rise in step with the dose. Near or below the simulated amounts of Si*, DFT's layers rebuild the face or react, so their saturation is unsure, and a real face may go on reacting.", "rev-vdW-DF2": 0.0, "r²SCAN+rVV10": 0.0, "optB88-vdW": 0.0, "RPBE": 0.0}]}]}